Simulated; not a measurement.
{"formula": "PdAu2Ga6", "space_group": "Immm", "property": "orbital make-up of the electronic states", "method": {"name": "r²SCAN, with Löwdin's projections of the states", "program": "our DFT code", "known_error": "In our tests on 61 crystals, our DFT code and VASP agreed within 0.05 eV on a centre and 1 point on a share nine times in ten, but another choice of orbitals often changes a share by 10 to 60% of itself, and typically moves a centre by 0.1 eV, or by 0.3 for an early metal's d and 0.7 for a metal's p."}, "notes": ["Our DFT code projects the states on free atoms' orbitals, made orthogonal by Löwdin's method, and our own script averages over energy, so counts and shares are approximate.", "A shell's centre is the mean energy of the middle 80% of its filled states, over all its element's atoms, and its marks are the means around their 10% and 90% points. Its count includes its share of the bonds, so a formally empty shell has one too.", "Energies are from the Fermi level, and states are counted down to −12 eV, or −17 for Ga 4s and Ga 4p. A shell may have gaps between its marks, so its centre is a mean and needn't be a level. Weight in a distant band can pull a mark far out, and the centre too.", "Densities of states are of both spins, and are converged to about 5%, except beside narrow peaks and in dips. Those at the Fermi level are averaged over about 0.1 eV, so beside a steep edge they take in its tail.", "The rest of the states lies in shells that aren't named, such as most elements' outer s, or in no orbital, as between the atoms. Most metals' empty p shells aren't projected on, so their neighbours' counts and shares take in part of that weight.", "These states are calculated without spin–orbit coupling, which would split Au 5d."], "structure": {"cell": {"a": 4.261, "b": 6.058, "c": 12.808}, "sites": [["Pd", "2a", 0, 0, 0], ["Au", "4i", 0, 0, 0.3338], ["Ga", "4h", 0, 0.2615, 0.5], ["Ga", "8l", 0, 0.244, 0.1624]], "relaxed_in": "r²SCAN", "starting_structure": "a guess, made by putting other elements into another crystal's structure, and relaxing or resizing it with learned potentials"}, "values": {"filled_shells": {"Pd 4d": {"electrons_per_atom": 9.2, "centre_eV": -4.0, "lower_mark_eV": -5.6, "upper_mark_eV": -2.4}, "Au 5d": {"electrons_per_atom": 9.5, "centre_eV": -5.69, "lower_mark_eV": -7.1, "upper_mark_eV": -4.2}, "Ga 4s": {"electrons_per_atom": 1.2, "centre_eV": -6.33, "lower_mark_eV": -9.6, "upper_mark_eV": -1.3}, "Ga 4p": {"electrons_per_atom": 2.0, "centre_eV": -3.82, "lower_mark_eV": -8.3, "upper_mark_eV": -0.6}}, "states_at_the_fermi_level_per_eV_per_atom": 0.36, "mean_states_per_eV_per_atom_in_ranges_from_the_fermi_level": {"−1.5 to 0 eV": 0.37, "−0.3 to 0 eV": 0.35, "0 to 0.3 eV": 0.28, "0 to 1.5 eV": 0.28}, "shares_at_the_fermi_level_percent": {"Ga 4p": 58, "Ga 4s": 26, "Pd 4d": 5, "Au 5d": 5, "the rest": 6}, "states_at_the_fermi_level_per_eV_per_atom_of_its_element": {"Pd 4d": 0.16, "Au 5d": 0.08, "Ga 4s": 0.14, "Ga 4p": 0.31}}, "ground_state": {"method": "r²SCAN", "program": "our DFT code", "energy_above_hull_meV_per_atom": 0, "magnetic_order": "none"}, "notes_on_the_results": {"notes": ["Within 1.5 eV of the Fermi level the density of states, per eV and atom and averaged over about 0.1 eV, is highest (0.41) at −1.25 eV. Within 1.5 eV of the Fermi level it is lowest (0.26) at +1.10 eV."]}, "run_times": {"this_property": ["Our DFT code, r²SCAN single point with density of states (9 atoms, 9×9×9 k-mesh, 16×16×16 k-mesh for the density of states): 39 s on 16 vCPUs (AMD EPYC)."]}}